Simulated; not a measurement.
{"formula": "RaMnN2", "space_group": "Cmce", "property": "altermagnetism and spin splitting", "method": {"name": "r²SCAN", "program": "dft", "known_error": "Its classing of a given order agreed with a second analysis for all 137 antiferromagnets in our tests, so it is as sure as the calculated order and structure."}, "notes": ["In the calculated order, spins are opposed in all of the Mn–Mn pairs at 2.46 Å and in none at 3.46 Å. The real crystal's pattern can be another.", "The values leave out spin–orbit coupling.", "The remaining notes are on the crystal's structure and ground state.", "Nearly all the compounds of Ra from which the hull is built are copies of like elements' compounds, so a missing competing phase is likelier than usual.", "r²SCAN can give a metal moments that are too large, or that the real one lacks, and can choose the wrong order."], "values": {"is_altermagnet": false, "largest_spin_moment_within_a_sphere_μB": 1.98, "best_other_order_less_best_altermagnet_meV_per_magnetic_atom": -181}, "structure": {"cell": {"a": 5.923, "b": 11.616, "c": 7.931}, "sites": [["Ra", "8f", 0, 0.1587, 0.0633], ["Mn", "8f", 0, 0.0497, 0.6371], ["N", "8e", 0.25, 0.4079, 0.25], ["N", "8f", 0, 0.1068, 0.4196]], "relaxed_in": "r²SCAN", "starting_structure": "a guess, made by putting other elements into another crystal's structure, with its cell estimated from like compounds, by learned potentials and a fit to DFT's volumes"}, "ground_state": {"method": "r²SCAN", "program": "dft", "energy_above_hull_meV_per_atom": 0, "magnetic_order": "antiferromagnetic"}, "notes_on_the_results": {"notes": ["It isn't an altermagnet, since an inversion takes one spin's atoms to the other's, which makes the two spins' bands the same at every k-point. Of the orders that were searched, the best altermagnet lies 181 meV per Mn higher. That compares the best order of each sort on the structure and k-points of the search's rougher runs, and so leaves out what each gains by relaxing."]}}